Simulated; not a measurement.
{"formula": "Fr2MgZn3F12", "space_group": "R-3m", "property": "plasma frequency and Fermi velocity", "method": {"name": "r²SCAN", "program": "The DFT code and BoltzTraP2 26.3.1", "known_error": "In our tests on 28 metals, its plasma frequencies missed the measured ones by 13% in the median and were mostly too high, most of all in the magnets Fe and FeSn, at 1.7 and 2.6 times the measured."}, "notes": ["BoltzTraP2 interpolated the bands from 231 irreducible k-points. The sums over the Fermi surface are at 300 K, without spin–orbit coupling. The plasma frequency is Drude's, unscreened. All electrons are taken to have one mean free path λ, which isn't calculated. Correlations that make electrons heavier are left out.", "These are the figures of the magnetic order that is given, and can change much with that order.", "The remaining notes are on the crystal's structure and ground state.", "Nearly all the compounds of Fr from which the hull is built are copies of like elements' compounds, so a missing competing phase is likelier than usual.", "Without a U, r²SCAN can turn an insulating oxide or halide with moments into a metal.", "r²SCAN can give a metal moments that are too large, or that the real one lacks, and can choose the wrong order."], "values": {"plasma_frequency_eV": 1.25, "rms_fermi_velocity_1e5_m_per_s": 1.82, "resistivity_times_mean_free_path_1e-16_ohm_m2": 61.9, "lowest_plasma_frequency_eV": 0.81, "highest_plasma_frequency_eV": 1.42, "resistivity_times_mean_free_path_along_best_axis_1e-16_ohm_m2": 49.5, "resistivity_times_mean_free_path_along_worst_axis_1e-16_ohm_m2": 124, "spin_polarisation_of_current_percent": -100}, "structure": {"cell": {"a": 7.369, "c": 17.628}, "sites": [["Fr", "6c", 0, 0, 0.3742], ["Mg", "3a", 0, 0, 0], ["Zn", "9d", 0.5, 0, 0.5], ["F", "18h", 0.1277, 0.8723, 0.1881], ["F", "18h", 0.1299, 0.8701, 0.9387]], "relaxed_in": "r²SCAN", "starting_structure": "a guess, made by putting other elements into another crystal's structure, with its cell estimated from like compounds, by learned potentials and a fit to DFT's volumes"}, "ground_state": {"method": "r²SCAN", "program": "dft", "energy_above_hull_meV_per_atom": 0, "magnetic_order": "ferromagnetic"}, "notes_on_the_results": {"notes": ["The plasma frequency is 1.42 eV in the ab plane and 0.81 along c, with a root mean square of 1.25.", "The resistivity times λ is 49.5 × 10⁻¹⁶ Ω m² in the ab plane and 124 along c, with a harmonic mean of 61.9.", "The mean plasma frequency is 0.01 eV for the majority spin and 1.25 eV for the minority spin, which add in squares. In these sums the two spins have 0.00 and 0.28 states per eV and atom. With one relaxation time, the current's spin polarisation is 100%, in favour of the minority spin.", "The remaining notes are on the crystal's structure and ground state.", "The ground state's Fermi level lies about 0.5 eV below a gap of about 5.8 eV, with 2 holes between them for every 18 atoms."]}, "run_times": {"this_property": ["r²SCAN single point with band energies, 5 runs (18 atoms, 400 k-points, spin-polarised): from 65 s to 3.0 min (both of those: bands at 320 k-points) on 16 vCPUs, summing to 8.4 min.", "BoltzTraP2, band interpolation and Boltzmann transport, 3 runs (18 atoms, 8 bands): from 4 s (44 irreducible k-points) to 6 s (231 irreducible k-points) on 4 vCPUs (AMD EPYC), summing to 14 s.", "Together these used 2.3 vCPU-hours."]}}